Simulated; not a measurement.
{"property": "nucleation of a metal on a surface: a small cluster, flat against heaped", "metal": "Re", "atoms": 4, "substrate": "bare TaC(100)", "series": ["Re clusters on bare TaC(100), by the number of atoms", "Clusters of 4 atoms on bare TaC(100), by the metal", "Clusters of 4 Re atoms, by the substrate"], "slab": "The slab was cut from the bulk crystal, with 4 atomic layers. The lowest 2 are held at the bulk's places. Its cell has 104 atoms. ", "method": "Plane-wave PAW DFT, with a dipole correction, a 3×3 k-mesh and 0.15 eV of Gaussian smearing, from which the energies are extrapolated to none. r²SCAN+rVV10 (cutoff 450 eV) chose the structures. RPBE (420 eV) and PBEsol (420 eV) relaxed those again wherever they give a value, with no wider search. All are on r²SCAN+rVV10's lattice. In the DFT code each final energy had a search for lower electronic states with collinear spins, which doesn't try every magnetic order. There is no spin–orbit, zero-point or thermal term, and no vibrations were calculated. The free atom is in each method's lowest state, which needn't be the real atom's.", "search": "The learned potentials PET-MAD-S v1.6.0 and PET-OMat-S v1.0.0 (with D3) and a third one relaxed 470 random, grown and altered starts, and any that split or came within 4.3 Å of its periodic image was dropped. r²SCAN+rVV10 at 450 eV on a 2×2 k-mesh shifted off Γ began to relax 17 of their low structures, and went on with 3, of which 2 had the full settings. A potential also chose some of the relaxations' steps, but every structure here ends on DFT's own forces (at most 0.06 eV/Å, or 0.08 in the other relaxed methods).", "definitions": "A cluster is heaped if an atom sits on top of others, or stands over 1.2 Å above one and clearly further from the slab, so an upright one counts. Any other is called flat, and can be tilted, puckered or even three-dimensional. Either may be a saddle. One under which a bond of the slab has parted counts apart, as reacted. Reactions, alloying and defects weren't searched for. But for their difference, the energies are of the lower of flat and heaped, and a positive binding is a gain.", "known_errors": "This method missed our own marks against measurements. In r²SCAN+rVV10, dimers' binding on metals had a median error of 47% (0.09 eV; always guessing the measured median gives 34%), too strong in 6 of 14, with the right sign in 10 of 11 changes over 0.1 eV. Lone atoms' binding, nearly all on metals, had a median error of 26% (0.53 eV; always guessing the measured median gives 15%), too strong in 21 of 26, with the right sign in 48 of 62 changes over 0.1 eV. Whether the flat cluster of six is the lower gave the observed wetting in 50 of 59 pairs, and wrongly said 'wets' in 9 and 'does not wet' in 0, while guessing that metals alone are wetted gets 50. No nitride, silica or passivated face was among these. A search of twice the effort from another seed, on 25 random pairs of this sort, ended over 0.1 eV lower for 8 of 129 structures and as much higher for 1 (by at most 1.2 eV, or 11% of that one's binding against free atoms). It found 6 forms that the first hadn't, and missed 3. With a denser mesh (and a metal one layer thicker) or a wider sheet, the binding per atom of 12 clusters of four against free atoms moved by at most 0.09 eV (2%). Heaped less flat moved by at most 0.11 eV (10% of its mean size), but for one case whose new search missed the lowest heap, by 2.0 eV.", "energies_eV": {"heaped less flat, for the whole cluster (positive if flat is lower)": {"r²SCAN+rVV10": 3.38, "RPBE": 2.96, "PBEsol": 3.46}, "binding per atom, against lone adatoms": {"r²SCAN+rVV10": 1.86, "RPBE": 1.8, "PBEsol": 2.03}, "binding of the last atom, against a lone adatom": {"r²SCAN+rVV10": 3.37, "RPBE": 3.2, "PBEsol": 3.71}, "energy per atom over the bulk metal": {"r²SCAN+rVV10": 1.78, "RPBE": 1.62, "PBEsol": 1.69}, "binding per atom, against free atoms": {"r²SCAN+rVV10": 6.18, "RPBE": 5.43, "PBEsol": 7.09}, "binding against two clusters, of 2 and 2 atoms": {"r²SCAN+rVV10": 3.41, "RPBE": 3.23, "PBEsol": 3.72}}, "agreement_on_the_sign": {"heaped less flat, for the whole cluster (positive if flat is lower)": "all 3 methods agree", "binding per atom, against lone adatoms": "all 3 methods agree"}, "structures_in_r²SCAN+rVV10": {"surface_cell_ang": [[11.35, 0.0], [0.0, 11.35]], "flat": {"shape": "planar", "raised_atoms": 0, "distances_between_neighbours_ang": [2.43, 2.43, 2.43, 2.43], "each_atom's_nearest_in_the_slab_ang": ["C 1.99", "C 1.99", "C 1.99", "C 1.99"], "heights_over_the_clean_slab's_highest_atom_but_H_ang": [1.84, 1.84, 1.84, 1.84], "largest_move_of_a_slab_atom_but_H_ang": 0.14, "bader_charge_e": -0.11, "atoms'_Hirshfeld_moments_muB": [0.7, 0.7, 0.7, 0.7], "moment_of_the_cell_muB": 3.2, "work_function_eV": 4.47, "binding_within_the_cluster_lifted_off_and_frozen_eV": 10.81, "binding_of_that_frozen_cluster_to_the_slab_eV": 13.91, "distance_to_its_periodic_image_ang": 8.0, "atoms_from_its_middle_ang": ["Re 1.68 0.34 0.00", "Re -1.68 -0.34 0.00", "Re 0.34 -1.68 0.00", "Re -0.34 1.68 0.00"], "nearest_slab_atoms_ang": ["C 2.19 0.44 -1.92", "C 0.44 -2.19 -1.92", "C -2.19 -0.44 -1.92", "C -0.44 2.19 -1.92", "Ta 0.00 0.00 -2.06", "Ta 1.82 2.72 -1.96", "Ta -2.72 1.82 -1.96", "Ta -1.82 -2.72 -1.96", "Ta 2.72 -1.82 -1.96"]}, "heaped": {"shape": "three-dimensional", "raised_atoms": 1, "distances_between_neighbours_ang": [2.38, 2.38, 2.44, 2.57, 2.79, 2.8], "each_atom's_nearest_in_the_slab_ang": ["C 2.05", "C 2.05", "C 2.20, C 2.21, Ta 2.41", "Ta 3.90"], "heights_over_the_clean_slab's_highest_atom_but_H_ang": [1.87, 1.87, 1.69, 3.62], "largest_move_of_a_slab_atom_but_H_ang": 0.17, "bader_charge_e": 0.07, "atoms'_Hirshfeld_moments_muB": [0.8, 0.9, -0.1, -0.1], "moment_of_the_cell_muB": 1.7, "work_function_eV": 3.96, "binding_within_the_cluster_lifted_off_and_frozen_eV": 10.12, "binding_of_that_frozen_cluster_to_the_slab_eV": 11.23, "distance_to_its_periodic_image_ang": 8.6, "atoms_from_its_middle_ang": ["Re 1.55 0.01 -0.39", "Re -0.59 1.43 -0.39", "Re -0.90 -1.34 -0.57", "Re -0.06 -0.10 1.36"], "nearest_slab_atoms_ang": ["C 2.01 0.17 -2.39", "C -0.62 1.92 -2.39", "C 0.15 -2.46 -2.15", "C -2.35 -0.80 -2.15", "Ta -0.12 -0.18 -2.54", "Ta -2.05 -3.04 -2.41", "Ta 2.45 -2.07 -2.34", "Ta -2.86 1.46 -2.34", "Ta 1.60 2.42 -2.34", "Ta 4.19 0.58 -2.37", "Ta -1.10 4.09 -2.38"]}}, "lone_adatom": {"binding_against_the_free_atom_eV": {"r²SCAN+rVV10": 4.32, "RPBE": 3.63, "PBEsol": 5.07}, "in_r²SCAN+rVV10": {"each_atom's_nearest_in_the_slab_ang": ["C 1.87"], "heights_over_the_clean_slab's_highest_atom_but_H_ang": [1.71], "largest_move_of_a_slab_atom_but_H_ang": 0.16, "bader_charge_e": -0.28, "atoms'_Hirshfeld_moments_muB": [1.4], "moment_of_the_cell_muB": 0.8, "work_function_eV": 3.44}}, "free_atom's_unpaired_electrons": {"r²SCAN+rVV10": 5.0, "RPBE": 5.0, "PBEsol": 5.0}, "bulk_metal_cohesive_energy_eV": {"r²SCAN+rVV10": 7.96, "RPBE": 7.04, "PBEsol": 8.79}, "clean_slab_in_r²SCAN+rVV10": {"work_function_eV": 3.57}, "other_runs": "Those of the lone adatom, the clean slab and the other references are in this pair's record of two atoms, and each smaller cluster's in its own.", "run_times": ["relaxations with a learned potential, and not DFT, 5 runs (108 atoms): 2 to 25 s each on one shared H100.", "search for a cluster's structures on the learned potential PET-MAD-S v1.6.0 (108 atoms): 506 s on 8 vCPUs (AMD EPYC).", "search for a cluster's structures on the learned potential PET-OMat-S v1.0.0 (108 atoms): 379 s on 8 vCPUs (Intel Xeon).", "r²SCAN+rVV10 points of a first look at a cluster, in the DFT code, 4 runs (108 atoms): 16 to 21 s each on one H100.", "r²SCAN+rVV10 points of a first look at a cluster (first steps chosen on PET-MAD-S v1.6.0, corrected to them), in the DFT code, 7 runs (108 atoms): 25 to 29 s each on one H100.", "r²SCAN+rVV10 points of a first look at a cluster (first steps chosen on PET-OMat-S v1.0.0, corrected to them), in the DFT code, 6 runs (108 atoms): 23 to 33 s each on one H100.", "r²SCAN+rVV10 points that relax a cluster (first steps chosen on PET-MAD-S v1.6.0, corrected to them), in the DFT code, 2 runs (108 atoms): 28 to 37 s each on one H100.", "r²SCAN+rVV10 points that relax a cluster (first steps chosen on PET-OMat-S v1.0.0, corrected to them), in the DFT code (108 atoms): 75 s on one H100.", "r²SCAN+rVV10 points that relax a cluster, with the search for lower states (first steps chosen on PET-MAD-S v1.6.0, corrected to them), in the DFT code, 2 runs (108 atoms): 78 to 99 s each on one H100.", "RPBE points that relax a cluster, with the search for lower states (first steps chosen on PET-MAD-S v1.6.0, corrected to them), in the DFT code, 2 runs (108 atoms): 71 to 82 s each on one H100.", "PBEsol points that relax a cluster, with the search for lower states (first steps chosen on PET-MAD-S v1.6.0, corrected to them), in the DFT code, 2 runs (108 atoms): 51 to 60 s each on one H100.", "r²SCAN+rVV10 single points of a cluster lifted off its slab, with the search for lower states, in the DFT code, 2 runs (4 atoms): 17 s each on one H100."]}